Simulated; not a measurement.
{"formula": "Tl2RaO2", "space_group": "R-3m", "property": "orbital make-up of the electronic states", "method": {"name": "r²SCAN+rVV10, with Löwdin's projections of the states", "program": "our DFT code", "known_error": "In our tests on 61 crystals, our DFT code and VASP agreed within 0.05 eV on a centre and 1 point on a share nine times in ten, but another choice of orbitals often changes a share by 10 to 60% of itself, and typically moves a centre by 0.1 eV, or by 0.3 for an early metal's d and 0.7 for a metal's p."}, "notes": ["Our DFT code projects the states on free atoms' orbitals, made orthogonal by Löwdin's method, and our own script averages over energy, so counts and shares are approximate.", "A shell's centre is the mean energy of the middle 80% of its filled states, over all its element's atoms, and its marks are the means around their 10% and 90% points. Its count includes its share of the bonds, so a formally empty shell has one too.", "What a shell has below the lowest energy that is counted, as in the 2s bands of N, O and F, is left out, so its count can be short.", "Energies are from the valence-band top, and states are counted down to −12 eV, or −17 for Tl 6s. A shell may have gaps between its marks, so its centre is a mean and needn't be a level. Weight in a distant band can pull a mark far out, and the centre too.", "The shares of the highest filled and the lowest empty state are means over any states that are degenerate with them. Those within 0.3 eV can differ, since a flatter band nearby can outweigh that state.", "The rest of the states lies in shells that aren't named, such as most elements' outer s, or in no orbital, as between the atoms. Most metals' empty p shells aren't projected on, so their neighbours' counts and shares take in part of that weight.", "The empty d shell of Ra is projected on for the shares, and not for the counts.", "The d shell of Ra is wide enough to take in part of the neighbours' states, so its weight in the filled states can be too high.", "These states are calculated without spin–orbit coupling, which would split Tl 6p.", "The remaining notes are on the crystal's structure and ground state.", "Nearly all the compounds of Ra from which the hull is built are copies of like elements' compounds, so a missing competing phase is likelier than usual.", "The gap in r²SCAN+rVV10 is typically 20 to 30% too narrow, by our tests.", "With spin–orbit coupling a gap in r²SCAN+rVV10 is usually too narrow, so it needn't be nearer the real one than the gap without."], "values": {"filled_shells": {"Tl 6s": {"electrons_per_atom": 1.7, "centre_eV": -4.13, "lower_mark_eV": -6.0, "upper_mark_eV": -0.4}, "Tl 6p": {"electrons_per_atom": 0.9, "centre_eV": -2.5, "lower_mark_eV": -6.7, "upper_mark_eV": -0.7}, "O 2p": {"electrons_per_atom": 5.1, "centre_eV": -1.67, "lower_mark_eV": -4.1, "upper_mark_eV": -0.6}}, "shares_within_0.3_eV_of_the_valence_band_top_percent": {"O 2p": 59, "Tl 6s": 28, "Tl 6p": 5, "Ra 6d": 3, "the rest": 5}, "shares_within_0.3_eV_of_the_conduction_band_bottom_percent": {"Tl 6p": 62, "Tl 6s": 5, "O 2p": 4, "the rest": 29}, "shares_of_the_highest_filled_state_percent": {"O 2p": 64, "Tl 6s": 29, "Tl 6p": 2, "Ra 6d": 1, "the rest": 5}, "shares_of_the_lowest_empty_state_percent": {"Tl 6p": 65, "Tl 6s": 4, "the rest": 31}}, "structure": {"cell": {"a": 3.819, "c": 27.429}, "sites": [["Tl", "6c", 0, 0, 0.2209], ["Ra", "3a", 0, 0, 0], ["O", "6c", 0, 0, 0.3933]], "relaxed_in": "r²SCAN+rVV10", "starting_structure": "a guess, made by putting other elements into another crystal's structure, with its cell estimated from like compounds, by learned potentials and a fit to DFT's volumes"}, "ground_state": {"method": "r²SCAN+rVV10", "program": "our DFT code", "energy_above_hull_meV_per_atom": 14, "magnetic_order": "none"}, "run_times": {"this_property": ["Our DFT code, r²SCAN+rVV10 single point with density of states, 2 runs (5 atoms, 8×8×8 k-mesh, 17×17×17 k-mesh for the density of states): 13 to 21 s each on 16 vCPUs (Intel Xeon).", "Of these, the runs added for the analysis of the shells (methods run: r²SCAN+rVV10) used 5.6 vCPU-minutes.", "Of these, the runs added for the analysis of the band edges (methods run: r²SCAN+rVV10) used 3.5 vCPU-minutes.", "A calculation may also rest on runs that weren't added for it."]}}